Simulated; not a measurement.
{"formula": "Ca3Ac2Sb3O14", "space_group": "C2/m", "property": "magnetic ground state among collinear orders", "method": {"name": "r²SCAN", "program": "dft", "known_error": "On oxides and halides that come out as metals without a U in our tests, it told rightly whether a magnet has a net moment or is an antiferromagnet in 25 of 44, and gave moments to 32 of 38 that have no magnetic order."}, "notes": ["The moments are spins alone, and a site's is that within a sphere whose radius is about 0.4 of its atom's shortest bond.", "A label such as O1 counts that element's sites, in the structure's order.", "The values with spin–orbit coupling rest on a further run, with no atom moved and the spins started along c. All the others leave it out.", "Without a U, r²SCAN can turn an insulating oxide or halide with moments into a metal.", "r²SCAN can give a metal moments that are too large, or that the real one lacks, and can choose the wrong order."], "caution": "Some of these results are doubtful; see the notes after them.", "values": {"magnetic_order": "ferromagnetic", "kind_of_order_is_decided_in_this_method": false, "net_moment_μB_per_formula_unit": 1.0, "magnetisation_T": 0.038, "site_moments_μB": {"O1": 0.24, "O2": 0.1, "O5": 0.06}, "spin_polarisation_at_fermi_level_percent": -96, "whole_band_gap_of_the_insulating_spin_eV": 3.22, "with_spin_orbit": {"sizes_of_spin_moments_μB": {"O": {"from": 0.0, "to": 0.24}}, "net_spin_moment_μB_per_formula_unit": 0.94}, "without_it_on_the_same_k_points": {"sizes_of_spin_moments_μB": {"O": {"from": 0.0, "to": 0.24}}, "net_spin_moment_μB_per_formula_unit": 1.0}, "list_of_orders": [{"order": "parallel spins", "energy_meV_per_magnetic_atom": 0}, {"order": "spins opposed in all of the O1–O1 pairs at 4.47 Å, all at 4.60 Å and none at 4.77 Å", "energy_meV_per_magnetic_atom": 0.7}, {"order": "spins opposed in all of the O1–O1 pairs at 4.47 Å, none at 4.60 Å and none at 4.77 Å", "energy_meV_per_magnetic_atom": 9.9}, {"order": "spins opposed in none of the O1–O1 pairs at 4.47 Å, all at 4.60 Å and none at 4.77 Å", "energy_meV_per_magnetic_atom": 10.0}]}, "structure": {"cell": {"a": 13.115, "b": 7.647, "c": 7.579, "beta": 125.37}, "sites": [["Ca", "2a", 0, 0, 0], ["Ca", "2b", 0, 0.5, 0], ["Ca", "2c", 0, 0, 0.5], ["Ac", "4f", 0.25, 0.25, 0.5], ["Sb", "2d", 0, 0.5, 0.5], ["Sb", "4e", 0.25, 0.25, 0], ["O", "4i", 0.1164, 0, 0.3718], ["O", "4i", 0.195, 0, 0.9033], ["O", "4i", 0.4125, 0, 0.6388], ["O", "8j", 0.1163, 0.3025, 0.6833], ["O", "8j", 0.1333, 0.2607, 0.0794]], "relaxed_in": "r²SCAN", "starting_structure": "a guess, made by putting other elements into another crystal's structure, and relaxing or resizing it with learned potentials"}, "ground_state": {"method": "r²SCAN", "program": "dft", "energy_above_hull_meV_per_atom": 44}, "notes_on_the_results": {"notes": ["By their coarse meshes of k-points, the list's energies can be several meV off.", "The polarisation is averaged over about 0.1 eV, and is negative since it favours the minority spin.", "The magnetic order is undecided, since the lowest states are too close to rank with confidence. One of them has opposed spins and no net moment, and the values are for another.", "This is the lowest state found from 14 collinear starts. The list's distances and energies, per magnetic atom, are from rougher runs with fewer k-points, on the structure relaxed from parallel spins. With the full k-points, and relaxed only where that promised a gain, the best other state lies 1.6 meV per magnetic atom higher. The list leaves out further states, from +14.4 up. The atoms that count as magnetic here are 1/7 of the O.", "The ground state's Fermi level lies about 0.3 eV below a gap of about 2.8 eV, with 1 hole between them for every 22 atoms. A functional without exact exchange, or a high symmetry, can spread out a carrier that the real crystal traps. It is a half-metal, with its gap in the majority spin."]}}